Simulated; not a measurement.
{"formula": "SbB2O4F", "space_group": "P3_2", "property": "band gap", "method": {"name": "HSE06, without phonons or spin–orbit coupling, but for the values that name the coupling", "program": "dft"}, "notes": ["HSE06's band edges were sought on its k-mesh, at points where the ground state's bands lie at or near their edges, and where its own levels pointed to a narrower gap. So a place that symmetry doesn't fix is usually taken from those bands, and is only rough.", "The change that spin–orbit coupling makes to the gap is from HSE06 made self-consistent with it.", "Coordinates of k are in the reciprocal axes of the conventional cell."], "values": {"band_gap_eV": 5.68, "gap_type": "indirect", "valence_top_at": "L", "conduction_bottom_at": "near k = (0.41, −0.3, 0.33)", "least_direct_gap_eV": 5.72, "least_direct_gap_at": "L", "band_gap_with_spin_orbit_eV": 5.54, "least_direct_gap_with_spin_orbit_eV": 5.62}, "structure": {"cell": {"a": 6.771, "c": 6.382}, "sites": [["Sb", "3a", 0.0338, 0.2754, 0], ["B", "3a", 0.0331, 0.3039, 0.4401], ["B", "3a", 0.5434, 0.3077, 0.993], ["O", "3a", 0.0711, 0.9003, 0.6349], ["O", "3a", 0.3132, 0.1435, 0.9247], ["O", "3a", 0.4546, 0.0521, 0.6129], ["O", "3a", 0.5547, 0.2884, 0.2202], ["F", "3a", 0.2252, 0.4737, 0.5441]], "relaxed_in": "r²SCAN", "starting_structure": "a guess, made by putting other elements into another crystal's structure, and relaxing or resizing it with learned potentials"}, "ground_state": {"method": "r²SCAN", "program": "dft", "energy_above_hull_meV_per_atom": 8, "band_gap_eV": 4.82, "band_gap_with_spin_orbit_eV": 4.68, "magnetic_order": "none"}, "notes_on_the_results": {"notes": ["At their nearest, the two edges' k-points lie 0.25 Å⁻¹ apart."], "on_the_method": {"known_error": "In our tests on crystals other than halides to which it gave 4 to 6 eV, HSE06 missed 14 measured band gaps by 0.4 eV on average, nearly always too narrow, and 28 edges of absorption by as much, either way."}}, "run_times": {"this_property": ["HSE06 single point with band energies, 2 runs (24 atoms): 26 s (18 k-points, bands at 3 k-points) and 28 s (3×3×3 k-mesh, bands at 4 k-points) on 16 vCPUs (AMD EPYC).", "HSE06+SOC single point with band energies (24 atoms, 18 k-points, bands at 3 k-points): 3.8 min on 16 vCPUs (AMD EPYC).", "Together these used 75 vCPU-minutes."]}}